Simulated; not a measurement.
{"property": "how strain changes a point defect's energies", "host": "rock-salt MgO", "formula": "MgO", "defect": "Pb on a site of Mg", "symbol": "Pb_Mg", "method": "Plane-wave PAW DFT, in a supercell of 160 sites with one k-point away from Γ, Gaussian smearing of 0.01 eV and no symmetry, at 0 K and without vibrations, dispersion or spin–orbit coupling. Each charge starts from its own lowest site, structure and spin, which a search of many sites, rebonded shapes and random moves had found in r²SCAN and HSE06, without strain. HSE06 relaxed the atoms to 0.005 eV/Å without strain, and to 0.01 at each strain of the series. DD-r²SCAN and r²SCAN each moved the atoms again, without strain. Each method has its own lattice and elastic constants, and its cutoff's middle is 510 eV in HSE06, 570 eV in DD-r²SCAN and 570 eV in r²SCAN. DD-r²SCAN is a dielectric-dependent global hybrid on r²SCAN, whose 33.3% of exact exchange is the inverse of r²SCAN's optical permittivity. G₀W₀ gives only the slope of the host's gap, on r²SCAN's orbitals and lattice and among 6×6×6 k-points. Each relaxed cell was searched for lower electronic states, with an open shell's net spin held. A strained one starts from the unstrained structure and magnetic order, so another form may come lower under strain. Dipoles come from the stress less the perfect supercell's, averaged over the defect's own symmetry. Charged formation energies have Kumagai and Oba's correction, with r²SCAN's static permittivity and its slope in the strain. Their dipoles take the band edge's own slope, in place of the program's estimated offset.", "known_error": "Against measurements, and as a share of their mean size, HSE06 missed the volumes of 12 dopants in Si, Ge, GaAs and diamond by 20% on average, the pressure shifts of 16 levels in Si, Ge, GaAs and InP by 19%, and the traceless dipoles of 6 defects in Si and diamond by 26%, with every clear sign right. Most of those levels' shifts are largely the band's own. No other host was checked, and so no oxide or nitride.", "definitions": "Strain and stress are positive in tension. The conventional cell's a lies along x and its b in the plane of x and y, and tensors are listed as xx, yy, zz, yz, xz and xy. The elastic dipole is minus the formation energy's slope in the strain, with the atoms' chemical potentials fixed. The relaxation volume is that energy's slope in the pressure, where 1 Å³ is 6.24 meV/GPa. It's the crystal's change of volume at a fixed number of sites. An atom's listed neighbours are only its nearest, and may leave out bonds that are over about a tenth longer. A charged defect's values depend on where its electrons go, and have the Fermi level tied to the valence band's top unless they name the conduction band. Where a strain splits either edge, dipoles and slopes take its mean, while the series takes the highest valence state and the lowest conduction one. Under biaxial strain the crystal is a film on the named plane with a free face, and under uniaxial stress a bar along the named direction with free sides, both by linear elasticity.", "notes": ["All the methods share a supercell and k-point that needn't have the host's symmetry. Where an unpaired electron has nearly equal orbitals to choose from, that can pick one or turn the dipole."], "host_crystal": {"space_group": "Fm-3m", "a_b_c_Å": {"HSE06": [4.202, 4.202, 4.202], "DD-r²SCAN": [4.166, 4.166, 4.166], "r²SCAN": [4.204, 4.204, 4.204]}, "volume_per_atom_Å3": {"HSE06": 9.27, "DD-r²SCAN": 9.04, "r²SCAN": 9.29}, "bulk_modulus_GPa": {"HSE06": 167, "DD-r²SCAN": 181, "r²SCAN": 167}, "elastic_constants_in_HSE06_GPa": {"C11": 306, "C12": 97, "C44": 155}, "band_gap_eV": {"HSE06": 6.55, "DD-r²SCAN": 8.94, "r²SCAN": 5.69}, "gap_under_pressure_meV_per_GPa": {"HSE06": 64.5, "DD-r²SCAN": 64.7, "r²SCAN": 61.2, "G₀W₀": 73.0}, "dipole_to_add_per_unit_charge_for_the_conduction_band_in_HSE06_eV": [10.8, 10.8, 10.8, 0.0, 0.0, 0.0]}, "states": [{"charge": 2, "net_spin_μB": 0, "structure_in_HSE06": {"point_group_within_0.1_Å": "m-3m", "in_words": "One Pb has 6 O at 2.13 Å and 12 Mg at 3.07 Å, and lies on a site of Mg, which in the perfect crystal has 6 neighbours at a mean 2.10 Å.", "nearest_atoms_Å": ["Pb 0.00 0.00 0.00", "O -2.13 0.00 0.00", "O 0.00 2.13 0.00", "O 0.00 0.00 -2.13", "O 0.00 0.00 2.13", "O 0.00 -2.13 0.00", "O 2.13 0.00 0.00", "Mg 0.00 -2.17 2.17", "Mg -2.17 0.00 -2.17", "Mg 0.00 2.17 -2.17", "Mg 2.17 0.00 2.17", "Mg -2.17 -2.17 0.00", "Mg 2.17 2.17 0.00", "Mg 2.17 0.00 -2.17", "Mg -2.17 2.17 0.00", "Mg -2.17 0.00 2.17", "Mg 0.00 2.17 2.17", "Mg 0.00 -2.17 -2.17", "Mg 2.17 -2.17 0.00"]}, "Bader_charges_and_volumes_in_HSE06": "Pb +2.14 e and 12.1 Å³; the perfect host's Mg +1.74 e and 4.5 Å³; the perfect host's O -1.74 e and 14.1 Å³", "elastic_dipole_eV": {"HSE06": [13.4, 13.4, 13.4, 0.0, 0.0, 0.0], "DD-r²SCAN": [13.8, 13.8, 13.8, 0.0, 0.0, 0.0], "r²SCAN": [14.2, 14.2, 14.2, 0.0, 0.0, 0.0]}, "relaxation_volume_Å3": {"HSE06": 12.9, "DD-r²SCAN": 12.3, "r²SCAN": 13.7}, "relaxation_volume_with_the_Fermi_level_at_the_conduction_band_Å3": {"HSE06": 33.6, "DD-r²SCAN": 33.0, "r²SCAN": 33.3}, "slopes_of_the_formation_energy": {"meV_per_%_of_biaxial_strain": {"(0 0 1)": {"HSE06": -183, "DD-r²SCAN": -194, "r²SCAN": -197}}, "meV_per_%_of_strain_under_uniaxial_stress": {"[1 1 0]": {"HSE06": -87, "DD-r²SCAN": -91, "r²SCAN": -94}}}}, {"charge": 1, "net_spin_μB": 1, "structure_in_HSE06": {"point_group_within_0.04_Å": "m-3m", "in_words": "One Pb has 6 O at 2.24 Å and 12 Mg at 3.05 to 3.06 Å, and lies on a site of Mg, which in the perfect crystal has 6 neighbours at a mean 2.10 Å. The largest moments, in μB, are 0.27 on Pb, 0.10 on O, 0.10 on O and 0.10 on O.", "nearest_atoms_Å": ["Pb 0.00 0.00 0.00", "O 0.00 -2.24 0.00", "O 2.24 0.00 0.00", "O -2.24 0.00 0.00", "O 0.00 2.24 0.00", "O 0.00 0.00 2.24", "O 0.00 0.00 -2.24", "Mg -2.16 2.16 0.00", "Mg -2.16 0.00 2.16", "Mg 0.00 2.16 2.16", "Mg 0.00 -2.16 -2.16", "Mg 2.16 0.00 -2.16", "Mg 2.16 -2.16 0.00", "Mg -2.16 0.00 -2.16", "Mg 0.00 2.16 -2.16", "Mg -2.16 -2.16 0.00", "Mg 2.16 2.16 0.00", "Mg 0.00 -2.16 2.16", "Mg 2.16 0.00 2.16"]}, "Bader_charges_and_volumes_in_HSE06": "Pb +1.65 e and 14.4 Å³", "elastic_dipole_eV": {"HSE06": [16.2, 16.2, 16.2, 0.0, 0.0, 0.0], "DD-r²SCAN": [17.2, 17.2, 17.2, 0.0, 0.0, 0.0], "r²SCAN": [16.8, 16.8, 16.8, 0.0, 0.0, 0.0]}, "relaxation_volume_Å3": {"HSE06": 15.6, "DD-r²SCAN": 15.2, "r²SCAN": 16.1}, "relaxation_volume_with_the_Fermi_level_at_the_conduction_band_Å3": {"HSE06": 25.9, "DD-r²SCAN": 25.6, "r²SCAN": 25.9}, "slopes_of_the_formation_energy": {"meV_per_%_of_biaxial_strain": {"(0 0 1)": {"HSE06": -221, "DD-r²SCAN": -240, "r²SCAN": -233}}, "meV_per_%_of_strain_under_uniaxial_stress": {"[1 1 0]": {"HSE06": -105, "DD-r²SCAN": -113, "r²SCAN": -110}}}}, {"charge": 0, "net_spin_μB": 0, "structure_in_HSE06": {"point_group_within_0.1_Å": "m-3m", "in_words": "One Pb has 6 O at 2.33 Å and 12 Mg at 3.03 to 3.04 Å, and lies on a site of Mg, which in the perfect crystal has 6 neighbours at a mean 2.10 Å.", "nearest_atoms_Å": ["Pb 0.00 0.00 0.00", "O 0.00 -2.33 0.00", "O 2.33 0.00 0.00", "O -2.33 0.00 0.00", "O 0.00 2.33 0.00", "O 0.00 0.00 2.33", "O 0.00 0.00 -2.33", "Mg -2.15 0.00 2.14", "Mg 2.15 0.00 -2.14", "Mg -2.14 0.00 -2.15", "Mg 2.14 0.00 2.15", "Mg -2.15 2.15 0.00", "Mg 0.00 2.15 2.15", "Mg 0.00 -2.15 -2.15", "Mg 2.15 -2.15 0.00", "Mg 0.00 2.15 -2.15", "Mg -2.15 -2.15 0.00", "Mg 2.15 2.15 0.00", "Mg 0.00 -2.15 2.15"]}, "Bader_charges_and_volumes_in_HSE06": "Pb +1.24 e and 16.2 Å³", "elastic_dipole_eV": {"HSE06": [21.1, 21.1, 21.1, 0.0, 0.0, 0.0], "DD-r²SCAN": [22.7, 22.7, 22.7, 0.0, 0.0, 0.0], "r²SCAN": [21.2, 21.2, 21.2, 0.0, 0.0, 0.0]}, "relaxation_volume_Å3": {"HSE06": 20.3, "DD-r²SCAN": 20.1, "r²SCAN": 20.4}, "slopes_of_the_formation_energy": {"meV_per_%_of_biaxial_strain": {"(0 0 1)": {"HSE06": -288, "DD-r²SCAN": -318, "r²SCAN": -294}}, "meV_per_%_of_strain_under_uniaxial_stress": {"[1 1 0]": {"HSE06": -137, "DD-r²SCAN": -149, "r²SCAN": -140}}}}], "levels": [{"transition": "(+2/+1)", "above_the_valence_band_eV": {"HSE06": 2.97, "DD-r²SCAN": 4.24, "r²SCAN": 2.11}, "growth_of_its_distance_from_the_valence_band_meV_per_GPa": {"HSE06": 17, "DD-r²SCAN": 18, "r²SCAN": 15}, "growth_of_its_distance_from_the_conduction_band_meV_per_GPa": {"HSE06": 48, "DD-r²SCAN": 46, "r²SCAN": 46}}, {"transition": "(+1/0)", "above_the_valence_band_eV": {"HSE06": 3.1, "DD-r²SCAN": 4.37, "r²SCAN": 2.36}, "growth_of_its_distance_from_the_valence_band_meV_per_GPa": {"HSE06": 29, "DD-r²SCAN": 31, "r²SCAN": 27}, "growth_of_its_distance_from_the_conduction_band_meV_per_GPa": {"HSE06": 35, "DD-r²SCAN": 34, "r²SCAN": 34}}], "agreement_of_the_methods": "Each of the defect's volumes and slopes has 3 methods. Of the 15 that aren't close to zero, they agree on every sign, and their range is a median 7% of the largest size. They agree on the order of the charges' volumes.", "series_in_HSE06": {"hydrostatic_pressure": {"volume_change_%": [-1.5, 0.0, 1.5], "pressure_GPa": [2.59, 0.0, -2.42], "band_gap_eV": [6.718, 6.554, 6.395], "charge_+2": {"change_in_formation_energy_meV": [204, 0, -196], "the_same_at_the_conduction_band_meV": [532, 0, -515], "mean_distance_from_Pb_to_its_6_nearest_O_Å": [2.122, 2.129, 2.135]}, "charge_+1": {"change_in_formation_energy_meV": [248, 0, -238], "the_same_at_the_conduction_band_meV": [411, 0, -397], "mean_distance_from_Pb_to_its_6_nearest_O_Å": [2.23, 2.238, 2.247]}, "charge_0": {"change_in_formation_energy_meV": [322, 0, -311], "mean_distance_from_Pb_to_its_6_nearest_O_Å": [2.318, 2.328, 2.338]}, "(+2/+1)_above_the_valence_band_eV": [3.011, 2.967, 2.926], "(+1/0)_above_the_valence_band_eV": [3.174, 3.1, 3.026]}, "biaxial_strain_on_(0 0 1)": {"strain_%": [-2.0, -1.0, 0.0, 1.0, 2.0], "stress_GPa": [-7.76, -3.63, 0.0, 3.2, 6.02], "volume_change_per_unit_strain": 1.36, "band_gap_eV": [6.792, 6.671, 6.554, 6.392, 6.232], "rise_of_the_valence_top_beyond_its_mean_slope_meV": [51, 29, 0, 15, 28], "charge_+2": {"change_in_formation_energy_meV": [497, 246, 0, -146, -284], "the_same_at_the_conduction_band_meV": [972, 480, 0, -471, -929], "mean_distance_from_Pb_to_its_6_nearest_O_Å": [2.116, 2.123, 2.129, 2.135, 2.141]}, "charge_+1": {"change_in_formation_energy_meV": [537, 260, 0, -195, -371], "the_same_at_the_conduction_band_meV": [775, 377, 0, -357, -693], "mean_distance_from_Pb_to_its_6_nearest_O_Å": [2.223, 2.231, 2.238, 2.246, 2.254]}, "charge_0": {"change_in_formation_energy_meV": [632, 301, 0, -273, -520], "mean_distance_from_Pb_to_its_6_nearest_O_Å": [2.31, 2.319, 2.328, 2.337, 2.347]}, "(+2/+1)_above_the_valence_band_eV": [3.008, 2.981, 2.967, 2.918, 2.881], "(+1/0)_above_the_valence_band_eV": [3.195, 3.141, 3.1, 3.021, 2.95]}, "uniaxial_stress_along_[1 1 0]": {"strain_%": [-1.0, 0.0, 1.0], "stress_GPa": [-3.36, 0.0, 3.15], "volume_change_per_unit_strain": 0.65, "band_gap_eV": [6.59, 6.554, 6.438], "rise_of_the_valence_top_beyond_its_mean_slope_meV": [33, 0, 45], "charge_+2": {"change_in_formation_energy_meV": [154, 0, 5], "the_same_at_the_conduction_band_meV": [225, 0, -228], "mean_distance_from_Pb_to_its_6_nearest_O_Å": [2.126, 2.129, 2.132]}, "charge_+1": {"change_in_formation_energy_meV": [140, 0, -58], "the_same_at_the_conduction_band_meV": [175, 0, -174], "mean_distance_from_Pb_to_its_6_nearest_O_Å": [2.235, 2.238, 2.242]}, "charge_0": {"change_in_formation_energy_meV": [139, 0, -135], "mean_distance_from_Pb_to_its_6_nearest_O_Å": [2.324, 2.328, 2.333]}, "(+2/+1)_above_the_valence_band_eV": [2.953, 2.967, 2.904], "(+1/0)_above_the_valence_band_eV": [3.099, 3.1, 3.022]}}, "run_times": ["HSE06 relaxation and search for lower states of the perfect supercell, in the DFT code (160 atoms): 27 s on one H100.", "HSE06 relaxation and search for lower states, in the DFT code, 3 runs (160 atoms): 26 to 34 s each on one H100.", "HSE06 relaxations and searches for lower states under strain of the perfect supercell, in the DFT code (160 atoms): 40 s on one H100.", "HSE06 relaxations and searches for lower states under strain of the perfect supercell, in the DFT code, 2 runs (160 atoms): 38 to 82 s each on one H200.", "HSE06 relaxations and searches for lower states under strain, in the DFT code, 3 runs (160 atoms): 145 to 161 s each on one H100.", "DD-r²SCAN relaxation and search for lower states of the perfect supercell, in the DFT code (160 atoms): 33 s on one H200.", "DD-r²SCAN relaxation and search for lower states, in the DFT code, 3 runs (160 atoms): 37 to 42 s each on one H100.", "r²SCAN relaxation and search for lower states of the perfect supercell, in the DFT code (160 atoms): 104 s on 8 vCPUs (AMD EPYC).", "r²SCAN relaxation and search for lower states, in the DFT code, 3 runs (160 atoms): 337 to 993 s each on 8 vCPUs (Intel Xeon)."]}